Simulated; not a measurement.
{"formula": "Sc10Ge6C", "space_group": "P-31m", "property": "plasma frequency and Fermi velocity", "method": {"name": "r²SCAN", "program": "The DFT code and BoltzTraP2 26.3.1", "known_error": "In our tests on 28 metals, its plasma frequencies missed the measured ones by 13% in the median and were mostly too high, most of all in the magnets Fe and FeSn, at 1.7 and 2.6 times the measured."}, "notes": ["BoltzTraP2 interpolated the bands from 255 irreducible k-points. The sums over the Fermi surface are at 300 K, without spin–orbit coupling. The plasma frequency is Drude's, unscreened. All electrons are taken to have one mean free path λ, which isn't calculated. Correlations that make electrons heavier are left out."], "values": {"plasma_frequency_eV": 1.85, "rms_fermi_velocity_1e5_m_per_s": 2.14, "resistivity_times_mean_free_path_1e-16_ohm_m2": 34.0, "lowest_plasma_frequency_eV": 1.64, "highest_plasma_frequency_eV": 2.21, "resistivity_times_mean_free_path_along_best_axis_1e-16_ohm_m2": 23.0, "resistivity_times_mean_free_path_along_worst_axis_1e-16_ohm_m2": 44.8}, "structure": {"cell": {"a": 7.945, "c": 5.927}, "sites": [["Sc", "2c", "1/3", "2/3", 0], ["Sc", "2d", "1/3", "2/3", 0.5], ["Sc", "6k", 0.232, 0, 0.2276], ["Ge", "6k", 0.3988, 0, 0.7515], ["C", "1a", 0, 0, 0]], "relaxed_in": "r²SCAN", "starting_structure": "a guess, made by putting other elements into another crystal's structure, and relaxing or resizing it with learned potentials"}, "ground_state": {"method": "r²SCAN", "program": "dft", "energy_above_hull_meV_per_atom": 0, "magnetic_order": "none"}, "notes_on_the_results": {"notes": ["The plasma frequency is 1.64 eV in the ab plane and 2.21 along c, with a root mean square of 1.85. On their own k-mesh, these sums have 0.54 states per eV and atom at the Fermi level.", "The resistivity times λ is 44.8 × 10⁻¹⁶ Ω m² in the ab plane and 23.0 along c, with a harmonic mean of 34.0."]}, "run_times": {"this_property": ["r²SCAN single point with band energies, 5 runs (17 atoms, 175 k-points): from 8 s (bands at 44 k-points) to 32 s (bands at 320 k-points) on 16 vCPUs (AMD EPYC), summing to 1.8 min.", "BoltzTraP2, band interpolation and Boltzmann transport, 3 runs (17 atoms, 7 bands): from 3 s (95 irreducible k-points) to 4 s (255 irreducible k-points) on 4 vCPUs (AMD EPYC), summing to 11 s.", "Together these used 29 vCPU-minutes."]}}